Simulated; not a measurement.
{"material": "R-3m BaNiF₆(11-20) on R-3 MgPdF₆(21-3-2)", "family": "junctions of semiconductors and insulators", "design": {"substrate": "MgPdF6", "film": "BaNiF6", "fit": 1}, "method": "One abrupt interface between two stoichiometric slabs in vacuum, at 0 K, with the film strained to the substrate. Indices are on the axes of each space group's standard setting. Each crystal was relaxed beforehand in r²SCAN+rVV10 in VASP. The learned potential PET-MAD ranked its faces and endings, and with D3 chose the arrangement, and but for magnetic metals and some other magnets set the film's thinning and inner displacements and each slab's far face, which DFT holds as they are. r²SCAN+rVV10 in our DFT code (PAW, 480 eV, dipole correction) relaxed up to 6 Å on each side of the interface, and the same atoms of each slab alone, for up to three pairs of endings. The values are those of the pair with the highest work of separation less the cost of its two cuts, which is the potential's less what the bare slabs gain in DFT. Band edges are those of the unstrained bulk crystals in HSE06, plus any spin–orbit shift from r²SCAN in VASP, lined up by the atoms' potentials in each slab's middle, and followed to the interface along any field there.", "check_against_measurements": {"summary": "The valence offsets were compared with published measurements on 103 pairs, whatever face was measured, and the conduction offsets on 40, many of them derived from measured gaps. They were 0.91 and 0.93 eV off (root mean square). Half of the valence offsets were within 0.38 eV, but 19 missed by over 1 eV, and the worst by 3.9 eV. Sorted afterwards, those with a face that is said to be made neutral by a partly filled plane, or with a warning of a field, did no better than predicting no change, and those with a gap of over 6 eV were about 1.2 eV off. The work and the dipole are unchecked. About a fifth of the library was added after this comparison: most of its magnets, ordered alloys and semimetals, every crystal of over 24 atoms, and those with Pr, Nd or a noble gas.", "properties": {"valence offset": {"bar": "missed, with a mean error in a change of 0.92 eV, against a bar of 0.35 and 1.76 for predicting no change", "least_change_taken_as_resolved": "0.95 eV"}, "conduction offset": {"bar": "missed, with a mean error in a change of 0.70 eV, against a bar of 0.35 and 1.42 for predicting no change", "least_change_taken_as_resolved": "0.95 eV"}}}, "known_limit": "Our DFT code often warns that a k-mesh, which is shifted off Γ, lacks the crystal's symmetry. For 107 bulk crystals with that warning, the HSE06 gaps were within 0.1 eV of VASP's. Its effect on the slabs is untested.", "warnings": ["Nothing tests how far the two crystals would react in time, or whether this interface could be grown. Other faces, endings or oxygen contents can give very different values."], "caution": "Some of these results are doubtful; see the notes after them.", "substrate": {"formula": "MgPdF6", "space_group": "R-3", "lattice_lengths_A": [4.859, 4.859, 13.521], "face": "(21-3-2)", "cells_in_the_ending": 1, "outer_planes_before_relaxing": "F₂, F at 0.6 Å, MgPdF at 1.4 Å, F at 1.6 Å (the cut goes through a plane of F₂, and leaves it partly filled, with F)", "on_the_relaxed_bare_face": "each element's outermost atom lies at a depth of 0.0 Å for F, 1.3 Å for Pd and 1.7 Å for Mg", "hse06_gap_eV": 4.24, "r2scan_rvv10_gap_without_spin_orbit_coupling_eV": 2.47, "spin_orbit_coupling_included": true, "bare_ionisation_energy_eV": 11.22, "bare_electron_affinity_eV": 6.98}, "film": {"formula": "BaNiF6", "space_group": "R-3m", "lattice_lengths_A": [7.248, 7.248, 6.913], "face": "(11-20)", "cells_in_the_ending": 1, "outer_planes_before_relaxing": "F₂, BaNiF₂ at 1.2 Å, F₂ at 2.5 Å", "on_the_relaxed_bare_face": "each element's outermost atom lies at a depth of 0.0 Å for F, 1.2 Å for Ni and 1.4 Å for Ba", "note": "The lattice lengths are the unstrained crystal's, and the bare levels the strained film's.", "hse06_gap_eV": 3.98, "r2scan_rvv10_gap_without_spin_orbit_coupling_eV": 2.13, "spin_orbit_coupling_included": true, "bare_ionisation_energy_eV": 10.61, "bare_electron_affinity_eV": 6.62}, "fit": "2 cells of BaNiF₆(11-20) on 1 of MgPdF₆(21-3-2), with [0001] along [2-201], in 59.5 Å² and 176 atoms; the film is strained by +4.5% and −1.6% in the plane and −0.6% along its normal", "values": {"valence_offset_eV": -0.76, "conduction_offset_eV": -1.01, "work_of_separation_J_per_m2": 0.59, "shortest_distance_across_A": 2.04, "interface_dipole_eV": -1.37, "alignment": "staggered (type II), with the lower conduction edge in BaNiF₆ and the higher valence edge in MgPdF₆"}, "standard_errors": {}, "definitions": {"valence_offset_eV": "The film's valence edge less the substrate's.", "conduction_offset_eV": "The film's conduction edge less the substrate's.", "work_of_separation_J_per_m2": "The energy to part the interface into two relaxed slabs, with the film still strained.", "shortest_distance_across_A": "The shortest distance between an atom of the substrate and one of the film.", "interface_dipole_eV": "How far joining raises the film's levels against the substrate's, from where a common vacuum level puts them."}, "search": ["the learned potential PET-MAD, with D3's dispersion, relaxed 32 placings, and has a work of separation of 0.56 J/m² for this one", "MgPdF₆ ends, before relaxing and in one cell of its face, in F₂, F at 0.6 Å, MgPdF at 1.4 Å, F at 1.6 Å (the cut goes through a plane of F₂, and leaves it partly filled, with F)", "BaNiF₆ ends, before relaxing and in one cell of its face, in F₂, BaNiF₂ at 1.2 Å, F₂ at 2.5 Å"], "other_endings": [], "bonding": "shortest distance across 2.04 Å (F–Mg, the film's atom first); contacts within 1.17 times their covalent radii and 0.7 Å of both atoms' shortest: F–Mg 3.4 per nm² at 2.04–2.08 Å, Ba–F 3.4 per nm² at 2.51–2.65 Å", "structure": {"cell_A": [[7.197, 0.0, 0.0], [2.645, 8.271, 0.0], [0.0, 0.0, 51.2]], "symbols": "F F F Mg Pd F F F F F F Mg Pd F F F F F F Mg Pd F F F F F F Mg Pd F F F F F F Mg Pd F F F F F F Mg Pd F F F F F F Mg Pd F F F F F F Mg Pd F F F F F F Mg Pd F F F F F F Mg Pd F F F F F F Mg Pd F F F F F F Mg Pd F F F F F Ba Ni F F F F F F Ba Ni F F F F F F Ba Ni F F F F F F Ba Ni F F F F F F Ba Ni F F F F F F Ba Ni F F F F F F Ba Ni F F F F F F Ba Ni F F F F F F Ba Ni F F F F F F Ba Ni F F F F", "substrate_atoms": 96, "positions_from_the_learned_potential_A": [[7.38, 1.14, 6.83], [7.1, 3.78, 6.92], [2.27, 2.69, 7.59], [3.84, 2.19, 8.55], [7.61, 2.46, 8.12], [6.57, 5.99, 8.54], [3.6, 0.33, 8.38], [5.74, 2.28, 8.64], [8.67, 7.59, 9.05], [1.01, 1.06, 9.38], [7.86, 3.78, 9.55], [3.21, 7.53, 9.93], [6.89, 7.38, 9.73], [3.22, 2.88, 10.17], [2.98, 5.58, 10.08], [5.09, 7.21, 10.39], [5.36, 4.42, 10.63], [7.54, 6.18, 11.06], [4.5, 0.63, 10.98], [7.21, 4.25, 11.34], [3.6, 4.3, 11.39], [2.57, 7.92, 11.69], [6.84, 2.34, 11.68], [1.84, 4.13, 12.12], [2.07, 1.23, 12.19], [4.24, 2.99, 12.63], [3.96, 5.71, 12.62], [3.93, 1.04, 12.87], [7.51, 1.05, 12.93], [6.55, 4.7, 13.19], [6.22, 7.4, 13.25], [5.75, 0.84, 13.63], [8.65, 6.29, 13.76], [3.62, 8.0, 14.14], [7.85, 2.43, 14.2], [3.28, 6.09, 14.47], [6.88, 6.09, 14.47], [3.27, 1.47, 14.73], [2.94, 4.17, 14.79], [5.11, 5.88, 15.18], [5.37, 3.06, 15.31], [7.54, 4.77, 15.69], [7.21, 7.47, 15.75], [7.2, 2.85, 16.02], [3.6, 2.85, 16.02], [2.63, 6.51, 16.28], [6.85, 0.94, 16.34], [1.83, 2.65, 16.72], [4.73, 8.1, 16.86], [4.26, 1.54, 17.24], [3.93, 4.24, 17.3], [6.56, 7.89, 17.57], [2.96, 7.89, 17.57], [6.55, 3.28, 17.83], [6.22, 5.98, 17.89], [8.39, 7.69, 18.27], [8.65, 4.87, 18.41], [3.62, 6.58, 18.79], [0.65, 1.0, 18.85], [3.28, 4.66, 19.11], [6.88, 4.66, 19.11], [3.27, 0.04, 19.38], [2.94, 2.74, 19.44], [5.11, 4.45, 19.82], [5.37, 1.63, 19.96], [7.54, 3.34, 20.34], [7.2, 6.03, 20.41], [7.19, 1.42, 20.7], [3.6, 1.43, 20.65], [2.65, 5.11, 20.98], [9.5, 7.77, 21.09], [1.84, 1.24, 21.36], [4.69, 6.69, 21.62], [4.27, 0.11, 21.87], [3.98, 2.85, 21.87], [6.55, 6.46, 22.24], [2.93, 6.45, 22.33], [6.56, 1.89, 22.5], [6.18, 4.56, 22.62], [8.35, 6.23, 23.01], [1.47, 3.51, 23.18], [3.55, 5.13, 23.59], [3.16, 7.74, 23.73], [3.35, 3.19, 23.66], [6.89, 3.26, 23.84], [5.95, 6.85, 24.07], [2.85, 1.31, 23.83], [5.1, 3.04, 24.52], [5.33, 0.31, 24.64], [7.6, 1.92, 24.99], [7.22, 4.53, 25.18], [7.06, 0.07, 25.61], [3.5, 0.12, 25.19], [4.42, 8.17, 25.96], [6.86, 7.24, 26.51], [3.55, 1.69, 26.24], [6.93, 1.11, 44.31], [4.74, 2.43, 44.37], [7.16, 5.95, 42.97], [5.84, 1.83, 43.14], [4.79, 0.37, 43.09], [6.89, 3.28, 43.22], [4.75, 2.56, 41.9], [6.92, 1.2, 41.84], [7.09, 7.28, 40.64], [7.21, 4.52, 40.68], [4.7, 3.89, 39.46], [8.29, 3.88, 39.42], [7.24, 2.44, 39.38], [4.42, 1.18, 39.5], [7.21, 4.59, 38.2], [7.11, 7.37, 38.18], [6.92, 1.12, 37.05], [4.75, 2.47, 37.07], [7.16, 5.96, 35.82], [5.84, 1.82, 35.82], [4.79, 0.38, 35.79], [6.88, 3.27, 35.85], [4.75, 2.53, 34.6], [6.93, 1.17, 34.57], [7.11, 7.33, 33.44], [7.21, 4.54, 33.47], [4.69, 3.93, 32.27], [8.3, 3.92, 32.22], [7.27, 2.48, 32.15], [4.43, 1.21, 32.3], [7.2, 4.66, 31.03], [7.12, 7.42, 30.95], [7.13, 0.94, 29.73], [5.12, 2.47, 30.09], [2.43, 1.88, 28.67], [6.01, 1.87, 28.68], [4.83, 0.54, 28.59], [7.22, 3.2, 28.72], [4.98, 2.9, 27.72], [6.91, 1.23, 27.26], [4.66, 5.25, 44.31], [2.46, 6.57, 44.37], [2.24, 1.82, 42.97], [3.56, 5.96, 43.14], [2.51, 4.51, 43.09], [4.62, 7.42, 43.22], [2.48, 6.69, 41.9], [4.65, 5.34, 41.84], [2.17, 3.15, 40.64], [2.29, 0.38, 40.68], [9.62, 8.02, 39.46], [6.02, 8.01, 39.42], [4.96, 6.58, 39.38], [2.14, 5.32, 39.5], [2.29, 0.46, 38.2], [2.19, 3.24, 38.18], [4.65, 5.26, 37.05], [2.47, 6.61, 37.07], [2.24, 1.83, 35.82], [3.56, 5.96, 35.82], [2.52, 4.52, 35.79], [4.61, 7.4, 35.85], [2.48, 6.66, 34.6], [4.65, 5.31, 34.57], [2.19, 3.19, 33.44], [2.29, 0.41, 33.47], [9.63, 8.04, 32.15], [6.04, 8.05, 32.22], [4.98, 6.61, 32.09], [2.16, 5.36, 32.26], [2.35, 0.54, 31.0], [2.21, 3.31, 30.95], [4.37, 5.14, 29.52], [2.27, 6.54, 29.56], [6.98, 5.86, 28.63], [3.42, 6.0, 28.28], [2.36, 4.57, 28.04], [4.49, 7.41, 28.56], [2.39, 6.84, 27.01], [4.55, 5.47, 27.05]], "relaxed_positions_A": [[7.38, 1.14, 6.83], [7.1, 3.78, 6.92], [2.27, 2.69, 7.59], [3.84, 2.19, 8.55], [7.61, 2.46, 8.12], [6.57, 5.99, 8.54], [3.6, 0.33, 8.38], [5.74, 2.28, 8.64], [8.67, 7.59, 9.05], [1.01, 1.06, 9.38], [7.86, 3.78, 9.55], [3.21, 7.53, 9.93], [6.89, 7.38, 9.73], [3.22, 2.88, 10.17], [2.98, 5.58, 10.08], [5.09, 7.21, 10.39], [5.36, 4.42, 10.63], [7.54, 6.18, 11.06], [4.5, 0.63, 10.98], [7.21, 4.25, 11.34], [3.6, 4.3, 11.39], [2.57, 7.92, 11.69], [6.84, 2.34, 11.68], [1.84, 4.13, 12.12], [2.07, 1.23, 12.19], [4.24, 2.99, 12.63], [3.96, 5.71, 12.62], [3.93, 1.04, 12.87], [7.51, 1.05, 12.93], [6.55, 4.7, 13.19], [6.22, 7.4, 13.25], [5.75, 0.84, 13.63], [8.65, 6.29, 13.76], [3.62, 8.0, 14.14], [7.85, 2.43, 14.2], [3.28, 6.09, 14.47], [6.88, 6.09, 14.47], [3.27, 1.47, 14.73], [2.94, 4.17, 14.79], [5.11, 5.88, 15.18], [5.37, 3.06, 15.31], [7.54, 4.77, 15.69], [7.21, 7.47, 15.75], [7.2, 2.85, 16.02], [3.6, 2.85, 16.02], [2.63, 6.51, 16.28], [6.85, 0.94, 16.34], [1.83, 2.65, 16.72], [4.73, 8.1, 16.86], [4.26, 1.54, 17.24], [3.93, 4.24, 17.3], [6.56, 7.89, 17.57], [2.96, 7.89, 17.57], [6.55, 3.28, 17.83], [6.22, 5.98, 17.89], [8.39, 7.69, 18.27], [8.65, 4.87, 18.41], [3.62, 6.58, 18.79], [0.65, 1.0, 18.85], [3.28, 4.66, 19.11], [6.88, 4.66, 19.11], [3.27, 0.04, 19.38], [2.94, 2.74, 19.44], [5.11, 4.45, 19.82], [5.37, 1.63, 19.96], [7.54, 3.34, 20.34], [7.2, 6.03, 20.41], [7.19, 1.42, 20.7], [3.61, 1.43, 20.64], [2.66, 5.12, 20.97], [9.5, 7.78, 21.09], [1.84, 1.24, 21.36], [4.69, 6.69, 21.62], [4.27, 0.1, 21.86], [3.98, 2.84, 21.87], [6.55, 6.46, 22.24], [2.93, 6.45, 22.33], [6.56, 1.9, 22.49], [6.2, 4.56, 22.62], [8.36, 6.23, 22.99], [1.47, 3.5, 23.19], [3.55, 5.13, 23.57], [3.17, 7.74, 23.72], [3.34, 3.19, 23.65], [6.88, 3.26, 23.84], [5.96, 6.85, 24.07], [2.85, 1.31, 23.84], [5.09, 3.04, 24.5], [5.34, 0.31, 24.62], [7.58, 1.92, 25.0], [7.22, 4.52, 25.19], [7.06, 0.06, 25.59], [3.51, 0.12, 25.19], [4.42, 8.17, 25.97], [6.88, 7.27, 26.52], [3.58, 1.68, 26.24], [6.93, 1.11, 44.26], [4.74, 2.42, 44.32], [7.16, 5.95, 42.91], [5.84, 1.82, 43.08], [4.79, 0.36, 43.03], [6.89, 3.27, 43.16], [4.75, 2.55, 41.84], [6.92, 1.2, 41.79], [7.08, 7.28, 40.59], [7.21, 4.51, 40.63], [4.69, 3.88, 39.41], [8.29, 3.87, 39.37], [7.24, 2.44, 39.32], [4.41, 1.17, 39.44], [7.21, 4.59, 38.15], [7.11, 7.37, 38.12], [6.92, 1.12, 36.99], [4.75, 2.47, 37.02], [7.16, 5.95, 35.77], [5.83, 1.82, 35.77], [4.79, 0.37, 35.74], [6.88, 3.26, 35.8], [4.75, 2.52, 34.54], [6.92, 1.16, 34.52], [7.1, 7.32, 33.39], [7.21, 4.53, 33.42], [4.68, 3.93, 32.22], [8.3, 3.91, 32.17], [7.27, 2.47, 32.11], [4.42, 1.19, 32.23], [7.21, 4.65, 30.99], [7.09, 7.38, 30.91], [7.15, 0.94, 29.73], [5.17, 2.5, 30.09], [2.43, 1.86, 28.63], [6.04, 1.87, 28.69], [4.85, 0.56, 28.63], [7.25, 3.18, 28.7], [5.01, 2.9, 27.73], [6.9, 1.2, 27.27], [4.65, 5.24, 44.26], [2.46, 6.56, 44.32], [2.24, 1.81, 42.91], [3.56, 5.96, 43.08], [2.51, 4.5, 43.03], [4.62, 7.41, 43.16], [2.47, 6.69, 41.84], [4.64, 5.33, 41.79], [2.16, 3.14, 40.59], [2.28, 0.37, 40.63], [9.61, 8.01, 39.41], [6.01, 8.01, 39.37], [4.96, 6.57, 39.32], [2.14, 5.31, 39.44], [2.29, 0.45, 38.15], [2.19, 3.23, 38.12], [4.64, 5.25, 36.99], [2.47, 6.6, 37.02], [2.24, 1.82, 35.77], [3.56, 5.95, 35.77], [2.51, 4.51, 35.74], [4.6, 7.4, 35.8], [2.47, 6.65, 34.54], [4.65, 5.3, 34.52], [2.18, 3.18, 33.39], [2.28, 0.4, 33.42], [9.61, 8.02, 32.1], [6.02, 8.03, 32.17], [4.97, 6.6, 32.08], [2.15, 5.35, 32.22], [2.33, 0.51, 30.96], [2.2, 3.29, 30.91], [4.35, 5.16, 29.55], [2.24, 6.55, 29.55], [6.95, 5.82, 28.57], [3.41, 6.0, 28.3], [2.36, 4.57, 28.07], [4.48, 7.4, 28.57], [2.41, 6.82, 27.02], [4.56, 5.45, 27.1]], "largest_force_eV_per_A": 0.066}, "notes_on_the_results": {"warnings": ["Alone, the slab of MgPdF₆ has states deep in its gap, as a face that isn't fully reconstructed does. Its bare levels, the dipole and the work may therefore be far from a real surface's, and so may the line-up where the crystals hardly bond.", "In the slab of BaNiF₆, the elements' potentials have shifted from the bulk's by amounts that differ by 0.31 eV, and their mean places its edges."]}, "run_times": ["structure search with the learned potential PET-MAD and D3 (176 atoms): 638 s on 16 vCPUs (AMD EPYC).", "r²SCAN+rVV10 potentials and edges of a bulk crystal in our DFT code, 2 runs (8 atoms): 6 to 14 s each on 16 vCPUs (AMD EPYC, Intel Xeon).", "HSE06 band edges of a bulk crystal in our DFT code, 2 runs (8 atoms): 9 to 21 s each on 16 vCPUs (AMD EPYC, Intel Xeon).", "r²SCAN+rVV10 relaxation of a slab in our DFT code, 3 runs (80 to 176 atoms): 78 to 482 s each on 16 vCPUs (AMD EPYC, Intel Xeon).", "r²SCAN+rVV10 single point of a slab in our DFT code, 3 runs (80 to 176 atoms): 121 to 597 s each on 16 vCPUs (Intel Xeon)."]}